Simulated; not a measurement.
{"material": "Pm-3m NiAl(110) on Fm-3m K₂Te(110)", "family": "metals on semiconductors and insulators", "design": {"substrate": "K2Te", "film": "NiAl", "fit": 1}, "method": "One abrupt interface between two stoichiometric slabs in vacuum, at 0 K, with the film strained to the substrate. Indices are on the axes of each space group's standard setting. Each crystal was relaxed beforehand in r²SCAN+rVV10 in VASP. The learned potential PET-MAD ranked its faces and endings, and with D3 chose the arrangement, and but for magnetic metals and some other magnets set the film's thinning and inner displacements and each slab's far face, which DFT holds as they are. r²SCAN+rVV10 in our DFT code (PAW, 480 eV, dipole correction) relaxed up to 6 Å on each side of the interface, and the same atoms of each slab alone, for up to three pairs of endings. The values are those of the pair with the highest work of separation less the cost of its two cuts, which is the potential's less what the bare slabs gain in DFT. Band edges are those of the unstrained bulk crystals in HSE06, plus any spin–orbit shift from r²SCAN in VASP, lined up by the atoms' potentials in each slab's middle, and followed to the interface along any field there.", "check_against_measurements": {"summary": "The barriers were compared with published measurements on 249 pairs, whatever face was measured and with a pair's two barriers related by its measured gap, and were 0.45 eV off for electrons and 0.53 for holes (root mean square), with the largest misses on wide gaps. Their differences between two substrates under one metal beat predicting none, though for electrons only narrowly without the gaps of over 5 eV, but those between two metals on one substrate didn't: they were 0.44 eV off against 0.38, though 70% of those measured at 0.2 eV or more had the right sign. The works were compared with those of 62 pairs, mostly from liquid drops on ceramics or glass and then raised by 28% (the median by which the solid metals' calculated surface energies exceed their liquids' measured surface tensions), and were 0.76 J/m² too high on average, most of all on nitrides, SiC and diamond, and their differences were worse than predicting none (1.04 against 0.54 J/m²). The dipole is unchecked. Where two metals' barriers were calculated to differ by 0.65 eV or more, the measured difference was typically a third of that, so a ranking of metals is the calculation's, and may not hold in real contacts. The 25 electron barriers that were calculated at 0.6 eV or less, with 1.5 eV or more for holes, were 0.5 eV too low on average. About a fifth of the library was added after this comparison: most of its magnets, ordered alloys and semimetals, every crystal of over 24 atoms, and those with Pr, Nd or a noble gas. Eleven electron barriers with those metals, seven of them Cr's, were then 0.77 eV off, or 0.43 without Cr on BN, which was 2.2 eV too low. Three more were stopped unfinished.", "properties": {"electron barrier": {"bar": "missed, with an error in a change of substrate of 0.63 eV, against a bar of 0.40 and 1.31 for predicting no change", "least_change_taken_as_resolved": "0.65 eV"}, "hole barrier": {"bar": "missed, with an error in a change of substrate of 0.80 eV, against a bar of 0.40 and 1.71 for predicting no change", "least_change_taken_as_resolved": "0.8 eV"}}, "failed": {"a barrier's change between two metals on one substrate": "an error of 0.44 eV, against a bar of 0.40 and 0.38 for predicting no change", "work of separation": "an error in a change of 1.04 J/m², against a bar of 0.45 and 0.54 for predicting no change"}}, "known_limit": "Against measurements of liquid metals on crystals with a gap, this method's works of separation did worse than predicting no change. They are those of ideal, clean faces, and can be many times the measured ones, above all on diamond, SiC and nitrides. Our DFT code often warns that a k-mesh, which is shifted off Γ, lacks the crystal's symmetry. For 107 bulk crystals with that warning, the HSE06 gaps were within 0.1 eV of VASP's. Its effect on the slabs is untested.", "warnings": ["Nothing tests how far the two crystals would react in time, or whether this interface could be grown. Other faces, endings or oxygen contents can give very different values."], "substrate": {"formula": "K2Te", "space_group": "Fm-3m", "lattice_lengths_A": [8.131, 8.131, 8.131], "face": "(110)", "cells_in_the_ending": 1, "outer_planes_before_relaxing": "K₂Te, K₂Te at 2.9 Å", "on_the_relaxed_bare_face": "each element's outermost atom lies at a depth of 0.0 Å for K and 0.1 Å for Te", "hse06_gap_eV": 2.78, "r2scan_rvv10_gap_without_spin_orbit_coupling_eV": 2.53, "spin_orbit_coupling_included": true, "bare_ionisation_energy_eV": 4.56, "bare_electron_affinity_eV": 1.78}, "film": {"formula": "NiAl", "space_group": "Pm-3m", "lattice_lengths_A": [2.857, 2.857, 2.857], "face": "(110)", "cells_in_the_ending": 1, "outer_planes_before_relaxing": "NiAl, NiAl at 2.0 Å", "on_the_relaxed_bare_face": "each element's outermost atom lies at a depth of 0.0 Å for Al and 0.2 Å for Ni", "note": "The lattice lengths are the unstrained crystal's, and the bare levels the strained film's.", "bare_work_function_eV": 4.89}, "fit": "4 cells of NiAl(110) on 1 of K₂Te(110), with [001] along [1-10], in 46.8 Å² and 69 atoms; the film is strained by +0.6% and +0.6% in the plane and −0.2% along its normal", "values": {"electron_barrier_eV": 0.77, "hole_barrier_eV": 2.02, "work_of_separation_J_per_m2": 0.63, "shortest_distance_across_A": 3.06, "interface_dipole_eV": 2.35}, "standard_errors": {}, "definitions": {"electron_barrier_eV": "The substrate's conduction edge less the Fermi level.", "hole_barrier_eV": "The Fermi level less the substrate's valence edge.", "work_of_separation_J_per_m2": "The energy to part the interface into two relaxed slabs, with the film still strained.", "shortest_distance_across_A": "The shortest distance between an atom of the substrate and one of the film.", "interface_dipole_eV": "How far joining raises the film's levels against the substrate's, from where a common vacuum level puts them."}, "search": ["the learned potential PET-MAD, with D3's dispersion, relaxed 32 placings, and has a work of separation of 0.64 J/m² for this one", "K₂Te ends, before relaxing and in one cell of its face, in K₂Te, K₂Te at 2.9 Å", "NiAl ends, before relaxing and in one cell of its face, in NiAl, NiAl at 2.0 Å"], "other_endings": [], "bonding": "shortest distance across 3.06 Å (Ni–K, the film's atom first); contacts within 1.17 times their covalent radii and 0.7 Å of both atoms' shortest: Ni–K 4.3 per nm² at 3.06–3.09 Å, Al–K 8.6 per nm² at 3.57–3.63 Å", "structure": {"cell_A": [[5.75, 0.0, 0.0], [0.0, 8.131, 0.0], [0.0, 0.0, 43.2]], "symbols": "K K Te K K Te K K Te K K Te K K Te K K Te K K Te Ni Al Ni Al Ni Al Ni Al Ni Al Ni Al Ni Al Ni Al Ni Al Ni Al Ni Al Ni Al Ni Al Ni Al Ni Al Ni Al Ni Al Ni Al Ni Al Ni Al Ni Al Ni Al Ni Al Ni Al", "substrate_atoms": 21, "positions_from_the_learned_potential_A": [[2.87, 1.87, 6.59], [2.87, 6.26, 6.58], [5.74, 8.13, 6.65], [5.75, 6.09, 9.42], [5.75, 2.04, 9.42], [2.87, 4.07, 9.32], [2.87, 2.03, 12.25], [2.87, 6.1, 12.25], [0.0, 0.0, 12.25], [0.0, 6.1, 15.12], [0.0, 2.03, 15.12], [2.87, 4.07, 15.12], [2.87, 2.03, 18.0], [2.87, 6.1, 18.0], [0.0, 0.0, 18.0], [0.01, 6.1, 20.84], [5.75, 2.07, 20.85], [2.88, 4.05, 20.82], [2.9, 1.93, 23.61], [2.87, 5.94, 23.64], [0.02, 0.06, 23.87], [0.03, 3.5, 36.48], [1.47, 5.54, 36.62], [0.03, 5.53, 34.51], [1.47, 3.5, 34.57], [0.03, 3.5, 32.55], [1.47, 5.53, 32.54], [0.03, 5.54, 30.56], [1.47, 3.5, 30.56], [0.03, 3.49, 28.59], [1.46, 5.52, 28.55], [0.03, 5.53, 26.63], [1.47, 3.52, 26.52], [0.03, 7.57, 36.48], [1.47, 1.47, 36.62], [0.03, 1.47, 34.51], [1.47, 7.57, 34.57], [0.03, 7.57, 32.55], [1.47, 1.47, 32.54], [0.03, 1.47, 30.52], [1.46, 7.57, 30.54], [0.03, 7.56, 28.49], [1.44, 1.47, 28.5], [0.03, 1.45, 26.46], [1.5, 7.56, 26.47], [2.9, 3.5, 36.48], [4.34, 5.54, 36.62], [2.9, 5.53, 34.51], [4.34, 3.5, 34.57], [2.9, 3.5, 32.55], [4.34, 5.53, 32.54], [2.91, 5.54, 30.54], [4.34, 3.5, 30.56], [2.9, 3.5, 28.59], [4.35, 5.52, 28.55], [2.9, 5.54, 26.64], [4.34, 3.52, 26.52], [2.9, 7.57, 36.48], [4.34, 1.47, 36.62], [2.9, 1.47, 34.51], [4.34, 7.57, 34.57], [2.9, 7.57, 32.55], [4.34, 1.47, 32.54], [2.9, 1.46, 30.52], [4.35, 7.57, 30.54], [2.9, 7.57, 28.58], [4.37, 1.46, 28.5], [2.9, 1.49, 26.65], [4.3, 7.56, 26.46]], "relaxed_positions_A": [[2.87, 1.87, 6.59], [2.87, 6.26, 6.58], [5.74, 8.13, 6.65], [5.75, 6.09, 9.42], [5.75, 2.04, 9.42], [2.87, 4.07, 9.32], [2.87, 2.03, 12.25], [2.87, 6.1, 12.25], [0.0, 0.0, 12.25], [0.0, 6.1, 15.12], [0.0, 2.03, 15.12], [2.87, 4.07, 15.12], [2.87, 2.03, 18.0], [2.87, 6.1, 18.0], [0.0, 0.0, 18.0], [0.01, 6.06, 20.86], [5.76, 2.04, 20.86], [2.88, 4.02, 20.79], [2.89, 1.88, 23.61], [2.89, 5.9, 23.64], [0.01, -0.03, 23.81], [0.03, 3.52, 36.52], [1.46, 5.56, 36.66], [0.03, 5.55, 34.55], [1.46, 3.52, 34.61], [0.03, 3.52, 32.59], [1.46, 5.55, 32.58], [0.03, 5.57, 30.57], [1.46, 3.52, 30.58], [0.03, 3.53, 28.58], [1.46, 5.55, 28.57], [0.03, 5.54, 26.66], [1.48, 3.53, 26.51], [0.03, 7.59, 36.52], [1.46, 1.49, 36.66], [0.03, 1.49, 34.55], [1.46, 7.59, 34.61], [0.03, 7.59, 32.59], [1.46, 1.49, 32.58], [0.03, 1.49, 30.54], [1.46, 7.6, 30.56], [0.03, 7.58, 28.49], [1.44, 1.49, 28.52], [0.03, 1.46, 26.51], [1.49, 7.57, 26.46], [2.9, 3.52, 36.52], [4.34, 5.56, 36.66], [2.9, 5.55, 34.55], [4.34, 3.52, 34.61], [2.9, 3.52, 32.59], [4.34, 5.55, 32.58], [2.9, 5.56, 30.57], [4.34, 3.52, 30.58], [2.9, 3.52, 28.61], [4.34, 5.55, 28.57], [2.9, 5.55, 26.68], [4.32, 3.53, 26.51], [2.9, 7.59, 36.52], [4.34, 1.49, 36.66], [2.9, 1.49, 34.55], [4.34, 7.59, 34.61], [2.9, 7.59, 32.59], [4.34, 1.49, 32.58], [2.9, 1.49, 30.53], [4.35, 7.6, 30.56], [2.9, 7.6, 28.57], [4.37, 1.49, 28.52], [2.9, 1.49, 26.68], [4.31, 7.57, 26.45]], "largest_force_eV_per_A": 0.029}, "run_times": ["structure search with the learned potential PET-MAD and D3 (69 atoms): 76 s on 16 vCPUs (Intel Xeon).", "r²SCAN+rVV10 potentials and edges of a bulk crystal in our DFT code (3 atoms): 7 s on 16 vCPUs (AMD EPYC).", "HSE06 band edges of a bulk crystal in our DFT code (3 atoms): 6 s on 16 vCPUs (AMD EPYC).", "r²SCAN+rVV10 relaxation of a slab in our DFT code, 3 runs (21 to 69 atoms): 13 to 90 s each on 16 vCPUs (AMD EPYC).", "r²SCAN+rVV10 single point of a slab in our DFT code, 3 runs (21 to 69 atoms): 24 to 154 s each on 16 vCPUs (AMD EPYC, Intel Xeon)."]}